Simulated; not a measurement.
{"reaction": "CH3CH2OH + cyclo[OSiH2OSiH2OSiH2] → CH3CH2OSiH2OSiH2OSiH2OH", "site": "cyclo[OSiH2OSiH2OSiH2] stands for a siloxane ring of three Si. The surface is silica.", "what": "Exchange, which opens the ring. It breaks H–O and Si–O, and makes H–O and Si–O.", "about": "In area-selective deposition, unwanted growth often starts at a few sites or flaws of the surface that should stay bare. This is one first reaction at such a site, of a precursor, a fragment of one, an inhibitor, a co-reactant or a by-product. The second reactant is a small molecule that stands for one site of a surface, and its other groups only cap the bonds that would go on into the solid. It's free in the gas, so it lacks the solid's stiffness, crowding and neighbouring sites, and a cap that bends round and binds can set a value or a trend. Each molecule is taken as a monomer, though some dimerise, as many of Al's do. The entropies and rates are those of two free molecules, so they don't give a chance of sticking to a surface. The reaction was listed by rule, so the same pair may react faster in another way, and its molecules may never have been made. A complex may be held by a cap, and needn't be the lowest. Formulas show which atoms were joined at the start, and no multiple bonds.", "method": {"program": "PySCF 2.15.1, in Gaussian basis sets with density fitting. Elements beyond Kr have scalar-relativistic core potentials, and lighter ones no relativity.", "search": "The learned potential OrbMol-v2 searched each molecule's shapes, conformers and spins. It sought the path from random guesses with the bonds half made, and by drawing the free molecules together, and followed each saddle down on both sides. Isomers of one complex are taken to interconvert freely.", "structures": "The lowest few forms of each molecule and the lowest path's saddles were relaxed in ωB97X-D3(BJ), in def2-TZVP with def2-SVP on C and H. So were that path's intermediates, and the reactants' complex and the deepest one where the potential binds them by over 34 kJ/mol, in one whole spin. That functional also gave the harmonic vibrations (by finite differences), the dipoles, the Mayer bond orders and the Hirshfeld charges, whose free atoms are spherical, spin-restricted Hartree–Fock ones.", "energies": "Single points on those structures in def2-TZVPD, with no counterpoise correction. ωB97M-V is the main method, and each molecule has the spin that is lowest in it. Open shells are unrestricted, and so is a singlet saddle, pair's complex or molecule with a partly filled d shell, where ωB97X-D3(BJ) finds that lower. Those states were tested for stability only in that functional, from which the others start. The d⁰ molecules of Cr, Ru and Os were tested too, unless a doubt says otherwise, but are taken as open shells only where all four functionals prefer that by 8 kJ/mol or more, since exact exchange favours it. Other singlet molecules are restricted and untested. r²SCAN has no exact exchange, and usually puts barriers too low. Spin–orbit coupling is left out, but for the levels of free O, OH and halogen atoms, which are from separate first-order PBE0 runs in our DFT code.", "CCSD(T)": "On restricted Hartree–Fock orbitals with a frozen core, in def2-TZVPP, plus MP2's change on going to def2-QZVPP. It isn't extrapolated to a complete basis. Transition metals' outer s and p shells, and the d shells of Ga to Br and In to I, are correlated in these valence bases with no counterpoise correction, which overbinds their saddles and complexes (by up to 26 kJ/mol, or 39%, in a few tests in MP2).", "thermal_terms": "Ideal gases at 1 bar, of rigid rotors with unscaled harmonic vibrations, each in one conformer. The entropy of modes under about 100 cm⁻¹ is damped by Grimme's formula. All the methods share these terms.", "rates": "Transition-state theory from the free reactants over each saddle, with Eckart's tunnelling. That is in series with their meeting, as hard spheres 5 Å across, and with the products' parting, by detailed balance with such a meeting (or for a single product, with its falling apart at kT/h). They're forward rates, in the limit of high pressure, with any complex in a steady state. An error of 10 kJ/mol changes one eightfold at 300 °C. The shared entropies' error can be tenfold too, and isn't in the spread."}, "known_errors": ["Against measurements on small molecules, ωB97M-V missed three of our five marks. Its reaction enthalpies are off by 7 kJ/mol on average (8%) in 27 cases with no transition metal, which passed, and by 20 (24%) in 14 with one, which missed. Its 16 rates of abstraction are off threefold on average, which passed. Its 12 other rates are off twentyfold, and their changes between like cases by 106%, which missed. The worst are its only two of transition metals: Ti(NMe2)4 with NH3 is ten million times too slow, for no known reason, and Fe(CO)4 with H2, which changes spin, 20,000 times too fast. Its 20 activation energies are off by 7 kJ/mol (42%), which missed. In that order CCSD(T), which lacks that Ti case, is off by 6%, 16%, elevenfold, eightfold and 21%. Four more cases have no calculated rate. Nearly all the rates are of silanes and germanes, and none is of Mo, W, Ru, Rh or Ir, nor of an exchange between centres, a silylation, an addition to an oxo or a transfer of O.", "In 47 random cases with a rate, most of them small, a separate search from other random starts gave one over ten times higher in 1 (2%), by 300,000 times, and over ten times lower in 2.", "DFT refines only the potential's lowest saddle for a stage, unless that fails. ", "No site's model was checked against a measurement on a surface. So a small difference between two sites may be chance."], "molecules": {"CH3CH2OH": {"spin": "singlet", "reacting_bonds": ["H–O 0.96 Å, order 0.98"], "dipole_D": 1.66, "symmetry_number": 1}, "cyclo[OSiH2OSiH2OSiH2]": {"spin": "singlet", "reacting_bonds": ["Si–O 1.64 Å, order 1.11"], "charges_e": ["Si +0.51"], "dipole_D": 0.0, "symmetry_number": 6}, "CH3CH2OSiH2OSiH2OSiH2OH": {"spin": "singlet", "reacting_bonds": ["H–O 0.97 Å, order 0.91", "Si–O 1.65 Å, order 1.09"], "charges_e": ["Si +0.48"], "dipole_D": 2.28, "symmetry_number": 1}}, "the_parted_bond_in_the_product": "H–O 1.91 Å, order 0.05", "reaction_enthalpy_at_298_K_kJ_mol": {"ωB97M-V": -31.9, "PW6B95-D3(BJ)": -28.1, "PBE0-D3(BJ)": -32.7, "r²SCAN-D4": -34.3, "CCSD(T)": -29.8, "range": "6.2 kJ/mol, 20% of their mean size", "signs": "agree"}, "of_which_zero_point_kJ_mol": 4.2, "reaction_entropy_at_298_K_J_mol_K": -142.4, "ωB97M-V_reaction_free_energy_at_1_bar_kJ_mol": {"100 °C": 22.1, "200 °C": 37.5, "300 °C": 52.7, "400 °C": 67.9}, "paths": [{"whole_spin": "singlet", "tries": 176, "path": "The lowest found. A lower one may exist.", "stages": [{"saddle_between": "the reactants' complex and the product, by descents on the potential, whose saddle is like this one", "imaginary_mode_cm-1": "825i", "enthalpy_over_the_free_reactants_at_298_K_kJ_mol": {"ωB97M-V": 80.7, "PW6B95-D3(BJ)": 82.3, "PBE0-D3(BJ)": 74.7, "r²SCAN-D4": 72.1, "CCSD(T)": 87.5, "range": "15.4 kJ/mol, 19% of their mean size", "signs": "agree"}, "of_which_zero_point_kJ_mol": -3.5, "entropy_at_298_K_J_mol_K": -163.4, "parting": ["H–O 1.12 Å, order 0.59", "Si–O 2.01 Å, order 0.58"], "forming": ["H–O 1.30 Å, order 0.34", "Si–O 1.80 Å, order 0.76"], "charge_on_the_first_reactants_atoms_e": 0.22, "structure_Å": "C 0.00 0.00 0.00; H 0.56 0.11 -0.94; H 0.42 0.70 0.73; H -1.05 0.29 -0.20; C 0.09 -1.43 0.50; H -0.31 -2.15 -0.23; H 1.13 -1.71 0.73; O -0.65 -1.62 1.71; H -1.64 -1.15 1.95; O -2.07 -0.63 3.05; Si -0.12 -1.01 3.32; H 1.29 -1.44 3.06; H -0.52 -1.82 4.49; O 0.18 0.60 3.54; Si -0.53 2.05 3.72; H -0.26 2.86 2.50; H 0.03 2.72 4.91; O -2.14 1.88 3.90; Si -3.05 0.54 3.62; H -4.10 0.86 2.62; H -3.67 0.13 4.91"}]}], "rates": {"°C": [100, 200, 300, 400], "log10_rate_constant_cm3_per_molecule_and_s": {"ωB97M-V": [-26.1, -23.7, -22.1, -20.9], "PW6B95-D3(BJ)": [-26.3, -23.9, -22.2, -21.0], "PBE0-D3(BJ)": [-25.3, -23.0, -21.5, -20.4], "r²SCAN-D4": [-24.9, -22.7, -21.3, -20.2], "CCSD(T)": [-27.1, -24.4, -22.7, -21.4], "range": [2.2, 1.7, 1.4, 1.2]}, "ωB97M-V_log10_chance_per_collision": [-16.7, -14.3, -12.7, -11.6], "ωB97M-V_limited_at_300_°C_by": "a saddle", "ωB97M-V_tunnelling_factor_at_the_highest_saddle": [1.6, 1.3, 1.2, 1.1]}, "run_times": ["search over shapes, conformers and spins, with the learned potential OrbMol-v2, 3 runs (9 to 21 atoms): 20 to 124 s each on 4 vCPUs (Intel Xeon).", "ωB97X-D3(BJ) relaxations and vibrations, and single points in four functionals, in PySCF (9 atoms): 112 s on 4 vCPUs (Intel Xeon).", "ωB97X-D3(BJ) relaxations and vibrations, and single points in four functionals, in PySCF (12 atoms): 376 s on 8 vCPUs (AMD EPYC).", "ωB97X-D3(BJ) relaxations and vibrations, and single points in four functionals, in PySCF (21 atoms): 1,346 s on 16 vCPUs (AMD EPYC).", "search for a reaction's path, with the learned potential OrbMol-v2, 2 runs (21 atoms): 669 to 1,058 s each on 16 vCPUs (AMD EPYC).", "ωB97X-D3(BJ) saddle search and vibrations, and single points in four functionals, in PySCF (21 atoms): 924 s on 16 vCPUs (AMD EPYC).", "CCSD(T) in a triple-zeta basis, and MP2 in that and a quadruple-zeta one, in PySCF, 2 runs (21 atoms): 5,882 to 6,122 s each on 32 vCPUs (AMD EPYC).", "CCSD(T) in a triple-zeta basis, and MP2 in that and a quadruple-zeta one, in PySCF (9 atoms): 73 s on 4 vCPUs (Intel Xeon).", "CCSD(T) in a triple-zeta basis, and MP2 in that and a quadruple-zeta one, in PySCF (12 atoms): 672 s on 16 vCPUs (AMD EPYC)."]}